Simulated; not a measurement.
{"series": "3 layers of MoSe₂, stacked as AbA BcB CaC", "what_changes": "the vertical field", "about": "These values are gathered from the members' own records, and the series may have further members that aren't given here. A pair of members is compared in the methods that have both. The methods disagree on it if two put it in opposite orders, each by more than any stated margin, and it's otherwise too close to tell if one is within that margin. Signs are counted likewise. A percentage is null where the mean size is within the margin. Agreement between methods doesn't show that they're right.", "quantities": [{"quantity": "the gap in the stack, in eV", "methods_and_checks": ["Plane-wave PAW DFT in VASP, for free-standing layers with static nuclei, each in its method's own structure. Any values in HSE06 or the RPA are instead single points on the r²SCAN+rVV10 structures. Each layer's type of structure is assumed, and it may never have been made in that form. A stacking's letters are its planes' sites from the bottom, with capitals for the anions and a space between layers. A step is the electrostatic potential in the vacuum above less that below. The response to a field wasn't checked against measurements. The atoms are held."], "members": [{"member": "−2 V/nm", "r²SCAN+rVV10": 1.102, "rev-vdW-DF2": 0.988, "LDA": 0.926, "HSE06": 1.476}, {"member": "−1 V/nm", "r²SCAN+rVV10": 1.202, "rev-vdW-DF2": 1.018, "LDA": 0.939}, {"member": "−0.4 V/nm", "r²SCAN+rVV10": 1.207, "rev-vdW-DF2": 1.018, "LDA": 0.933}, {"member": "0 V/nm", "r²SCAN+rVV10": 1.199, "rev-vdW-DF2": 1.01, "LDA": 0.924, "HSE06": 1.622}, {"member": "+0.4 V/nm", "r²SCAN+rVV10": 1.181, "rev-vdW-DF2": 0.995, "LDA": 0.911}, {"member": "+1 V/nm", "r²SCAN+rVV10": 1.106, "rev-vdW-DF2": 0.964, "LDA": 0.884}, {"member": "+2 V/nm", "r²SCAN+rVV10": 0.967, "rev-vdW-DF2": 0.881, "LDA": 0.822, "HSE06": 1.35}], "agreement": {"margin": 0.003, "all methods": {"on_each_member's_sign": {"agree": 7, "disagree": 0}, "on_each_pair's_order": {"agree": 16, "disagree": 3, "too_close_to_tell": 2}}, "rev-vdW-DF2 against r²SCAN+rVV10": {"on_each_member's_sign": {"agree": 7, "disagree": 0}, "on_each_pair's_order": {"agree": 18, "disagree": 1, "too_close_to_tell": 2}, "mean_difference": -0.156, "mean_absolute_difference_as_percent_of_the_mean_size": 13.7, "mean_absolute_difference_in_changes_between_members_as_percent_of_their_mean_size": 49.7}, "LDA against r²SCAN+rVV10": {"on_each_member's_sign": {"agree": 7, "disagree": 0}, "on_each_pair's_order": {"agree": 16, "disagree": 3, "too_close_to_tell": 2}, "mean_difference": -0.232, "mean_absolute_difference_as_percent_of_the_mean_size": 20.4, "mean_absolute_difference_in_changes_between_members_as_percent_of_their_mean_size": 62.6}, "HSE06 against r²SCAN+rVV10": {"on_each_member's_sign": {"agree": 3, "disagree": 0}, "on_each_pair's_order": {"agree": 3, "disagree": 0}, "mean_difference": 0.393, "mean_absolute_difference_as_percent_of_the_mean_size": 36.1, "mean_absolute_difference_in_changes_between_members_as_percent_of_their_mean_size": 21.1}}}]}